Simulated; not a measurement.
{"property": "segregation of a dopant, solute or vacancy to a planar fault", "host": "Au", "host_structure": "fcc", "fault": "top of the slip by 1/6[1 1 -2] on (1 1 1)", "guest": "Ca on a site of Au", "series": ["Guests on sites of Au at the top of the slip by 1/6[1 1 -2] on (1 1 1) in fcc Au"], "definition": "A segregation energy is that of the cell with the guest at a site, less that with it at the reference, 10.8 Å from the fault's middle. A negative one means that the fault binds the guest. The crystal has slipped by 0.55 of the vector, where its energy is highest, so a negative one lowers the barrier to slip.", "method": "r²SCAN, with plane waves and PAW, in a fixed periodic cell of 108 sites, in which the faults lie 22 Å apart and the guest 10.1 Å from its images. The learned potential PET-MAD, which knows no charge, relaxed 15 starts, with the guest or its neighbours pushed off each site. r²SCAN relaxed every atom, from each ideal site, keeping each start's symmetry, with each atomic plane's centre held sideways. The plane waves faded out smoothly about a cutoff of 420 eV, with Gaussian smearing of 0.2 eV, and energies are taken to zero width. It was relaxed on 4×4×1 k-points, and its energy is on 6×6×2. The DFT code's search for lower electronic states ran on each final structure, on the coarser mesh, and included magnetic ones. PBEsol and RPBE repeated the main sites as single points on r²SCAN's structures, at 330 and 330 eV. The structures were scaled by 0.990 for PBEsol and 1.018 for RPBE, which brings the pure host to that functional's own volume. There is no spin–orbit coupling, and no vibration or temperature. Neighbours are listed out to 3.56 Å, or to 1.22 times the nearest one's distance if that is more.", "known_errors": "These segregation energies haven't been checked against measurements. Wider or longer cells, or denser k-meshes, moved the energies of ten substitutional solutes in nonmagnetic elemental metals by 0.005 eV (5%) on average, and at most by 0.02. Larger cells weren't tried in compounds. A search with three times the starts and no symmetry changed one of 13 cases drawn at random, none of them an interstitial, by over 0.01 eV. That was Ni in TiN, by 0.06, which can leave its site in several directions. A metal's expansion is an estimate, corrected by the finer mesh's stress and a guessed stiffness, and can differ by 0.05 Å from its relaxed structure's.", "segregation_energy_on_the_site_nearest_the_fault's_middle_eV": {"r2SCAN": -0.083, "PBEsol": -0.068, "RPBE": -0.085}, "agreement": "The methods agree on the sign. They span 0.017, or 22% of their mean size.", "sites": [{"height_ang": -1.23, "segregation_energy_eV": {"r2SCAN": -0.083, "PBEsol": -0.068, "RPBE": -0.085}, "r2SCAN": {"without_the_guest": {"neighbours_ang": "2 Au at 2.857, 6 Au at 2.916, 3 Au at 2.924, 1 Au at 3.462", "bader_charge_e": 0.0}, "neighbours_ang": "2 Au at 2.927, 2 Au at 2.941, 2 Au at 2.972, 2 Au at 2.978, 1 Au at 3.016, 2 Au at 3.021, 1 Au at 3.309, 1 Au at 3.415", "move_off_the_site_ang": 0.09, "bader_charge_e": 1.41, "segregation_on_the_coarser_mesh_eV": -0.096}}, {"height_ang": -3.62, "segregation_energy_eV": {"r2SCAN": -0.031, "PBEsol": -0.029, "RPBE": -0.03}, "r2SCAN": {"without_the_guest": {"neighbours_ang": "9 Au at 2.916, 3 Au at 2.924", "bader_charge_e": 0.0}, "neighbours_ang": "4 Au at 2.945, 2 Au at 2.956, 2 Au at 2.969, 1 Au at 2.975, 3 Au at 2.983", "move_off_the_site_ang": 0.03, "bader_charge_e": 1.4, "segregation_on_the_coarser_mesh_eV": -0.044}}, {"height_ang": -6.0, "segregation_energy_eV": {"r2SCAN": -0.004}, "r2SCAN": {"without_the_guest": {"neighbours_ang": "12 Au at 2.916", "bader_charge_e": 0.0}, "neighbours_ang": "6 Au at 2.950, 6 Au at 2.971", "move_off_the_site_ang": 0.0, "bader_charge_e": 1.4, "segregation_on_the_coarser_mesh_eV": -0.009}}, {"height_ang": -8.38, "segregation_energy_eV": {"r2SCAN": 0.001}, "r2SCAN": {"without_the_guest": {"neighbours_ang": "12 Au at 2.916", "bader_charge_e": 0.0}, "neighbours_ang": "6 Au at 2.949, 6 Au at 2.970", "move_off_the_site_ang": 0.0, "bader_charge_e": 1.4, "segregation_on_the_coarser_mesh_eV": -0.004}}, {"height_ang": -10.76, "role": "the reference", "stands_at_eV": 0.0, "r2SCAN": {"without_the_guest": {"neighbours_ang": "12 Au at 2.917", "bader_charge_e": 0.0}, "neighbours_ang": "6 Au at 2.950, 6 Au at 2.971", "move_off_the_site_ang": 0.0, "bader_charge_e": 1.4}}], "change_in_the_fault's_energy_for_each_percent_of_those_sites_mJ_per_m2": {"about": "It's an estimate for dilute guests spread at random, with no segregation. One part sums the energies on the 6 atomic planes of Au nearest the fault, and is uncertain by about 0.7, from the reference alone. The other is from the fault's own stress, as each per cent changes the lattice by +0.131%, taken as alike along all axes.", "r2SCAN": -1.9, "its_parts": {"from_the_sites": -5.1, "from_the_lattice": 3.2}}, "relaxation_volume_at_the_reference_from_the_cell's_pressure_r2SCAN_ang3": 6.9, "clean_fault_r2SCAN": {"energy_mJ_per_m2": 76.1, "expansion_along_the_normal_ang": 0.09, "volume_for_each_site_ang3": 17.62}, "perfect_crystal_r2SCAN": {"space_group": "Fm-3m (225)", "unstrained_cell_to_which_the_indices_refer": {"a_ang": 4.124, "b_ang": 4.124, "c_ang": 4.124, "alpha": 90.0, "beta": 90.0, "gamma": 90.0}, "bulk_modulus_at_fixed_shape_and_sites_GPa": 154}, "structures_r2SCAN": {"about": "The atoms are those nearest the guest, in Å from it, with z along the fault's normal.", "cell_ang": [[8.749, -5.051, 0.0], [0.0, 10.103, 0.0], [0.802, 0.463, 21.524]], "at_a_height_of_-1.23_ang": ["Ca 0.000 0.000 0.000", "Au 0.857 -1.300 2.479", "Au -0.697 1.392 2.479", "Au 1.492 -2.534 -0.058", "Au -1.449 2.559 -0.058", "Au -1.496 -2.566 -0.114", "Au -2.970 -0.013 -0.114", "Au 1.473 2.585 -0.123", "Au 2.975 -0.017 -0.123", "Au -1.468 -0.847 -2.494", "Au 1.474 -0.850 -2.496", "Au 0.001 1.702 -2.496", "Au -2.041 -1.178 2.322", "Au 2.184 1.261 2.303", "Au 0.010 -3.331 -2.469", "Au -2.879 1.674 -2.469", "Au 2.892 1.670 -2.491", "Au -0.648 -3.735 2.373", "Au -3.559 1.306 2.373", "Au 3.724 -1.222 2.367", "Au 0.804 3.836 2.367", "Au -0.654 -0.378 4.778", "Au 0.006 -5.027 -0.089", "Au -4.351 2.519 -0.089", "Au 2.290 -3.791 2.386", "Au -2.139 3.879 2.386", "Au 4.360 2.517 -0.109", "Au 2.943 -3.365 -2.489", "Au -1.442 4.231 -2.489", "Au -4.394 -0.857 -2.507"], "at_the_reference": ["Ca 0.000 0.000 0.000", "Au 1.474 -2.553 0.000", "Au -1.474 2.553 0.000", "Au 1.475 2.555 0.000", "Au 2.950 0.000 0.000", "Au -1.475 -2.555 0.000", "Au -2.950 0.000 0.000", "Au 1.485 0.857 2.426", "Au -1.485 -0.857 -2.426", "Au 0.000 -1.713 2.427", "Au 1.484 -0.857 -2.427", "Au -1.484 0.857 2.427", "Au 0.000 1.713 -2.427", "Au 0.000 -3.337 -2.377", "Au 2.890 -1.669 2.377", "Au -2.890 1.669 -2.377", "Au 0.000 3.337 2.377", "Au 2.890 1.669 -2.378", "Au -2.890 -1.669 2.378", "Au -4.375 -2.526 0.000", "Au 0.000 -5.051 0.000", "Au -4.375 2.526 0.000", "Au 1.457 0.841 -4.785", "Au -1.457 -0.841 4.785", "Au 1.457 -0.841 4.784", "Au 0.000 -1.683 -4.784", "Au 0.000 1.683 4.784", "Au -1.457 0.841 -4.784", "Au 2.938 3.374 2.395", "Au -4.391 -0.858 -2.395"]}, "run_times": ["r²SCAN relaxation of the perfect crystal, in the DFT code (1 atoms): 12 s on 8 vCPUs (AMD EPYC).", "r²SCAN single points of the perfect crystal, in the DFT code (9 atoms): 137 s on 8 vCPUs (AMD EPYC).", "r²SCAN relaxations and single points along a slip, in the DFT code, 2 runs (9 atoms): 99 to 1,285 s each on 16 vCPUs (AMD EPYC).", "a search of a guest's sites and forms on the learned potential PET-MAD (108 atoms): 20 s on 16 vCPUs (Intel Xeon).", "r²SCAN runs of the wide cell without a guest, in the DFT code, 2 runs (108 atoms): 119 to 742 s each on 16 vCPUs (AMD EPYC, Intel Xeon 6975P-C).", "r²SCAN relaxation and single point of a guest at one site, in the DFT code, 5 runs (108 atoms): 1,146 to 2,314 s each on 16 vCPUs (AMD EPYC, Intel Xeon, Intel Xeon 6975P-C).", "PBEsol search for the perfect crystal's volume, in the DFT code (1 atoms): 5 s on 8 vCPUs (AMD EPYC).", "PBEsol single points on r²SCAN's structures, in the DFT code, 3 runs (108 atoms): 545 to 868 s each on 16 vCPUs (Intel Xeon, Intel Xeon 6975P-C).", "RPBE search for the perfect crystal's volume, in the DFT code (1 atoms): 5 s on 8 vCPUs (AMD EPYC).", "RPBE single points on r²SCAN's structures, in the DFT code, 3 runs (108 atoms): 412 to 1,180 s each on 16 vCPUs (AMD EPYC 9755, AMD EPYC 9R45, Intel Xeon)."]}